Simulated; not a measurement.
{"formula": "Zr2Ir3Sn2", "space_group": "R3m", "property": "plasma frequency and Fermi velocity", "method": {"name": "r²SCAN", "program": "The DFT code and BoltzTraP2 26.3.1", "known_error": "In our tests on 28 metals, its plasma frequencies missed the measured ones by 13% in the median and were mostly too high, most of all in the magnets Fe and FeSn, at 1.7 and 2.6 times the measured."}, "notes": ["BoltzTraP2 interpolated the bands from 396 irreducible k-points. The sums over the Fermi surface are at 300 K, without spin–orbit coupling. The plasma frequency is Drude's, unscreened. All electrons are taken to have one mean free path λ, which isn't calculated. Correlations that make electrons heavier are left out.", "These are the figures of the magnetic order that is given, and can change much with that order.", "The remaining notes are on the crystal's structure and ground state.", "The magnetic orders were compared without spin–orbit coupling, which is strong on Ir, and can change which is lowest.", "r²SCAN can give a metal moments that are too large, or that the real one lacks, and can choose the wrong order."], "structure": {"cell": {"a": 4.547, "c": 22.301}, "sites": [["Zr", "3a", 0, 0, 0], ["Zr", "3a", 0, 0, 0.4928], ["Ir", "3a", 0, 0, 0.1221], ["Ir", "3a", 0, 0, 0.6204], ["Ir", "3a", 0, 0, 0.8729], ["Sn", "3a", 0, 0, 0.2505], ["Sn", "3a", 0, 0, 0.7438]], "relaxed_in": "r²SCAN", "starting_structure": "a guess, made by putting other elements into a structure that a learned potential had relaxed, and scaling its cell"}, "values": {"plasma_frequency_eV": 1.86, "rms_fermi_velocity_1e5_m_per_s": 2.29, "resistivity_times_mean_free_path_1e-16_ohm_m2": 34.3, "lowest_plasma_frequency_eV": 1.85, "highest_plasma_frequency_eV": 1.87, "resistivity_times_mean_free_path_along_best_axis_1e-16_ohm_m2": 34.1, "resistivity_times_mean_free_path_along_worst_axis_1e-16_ohm_m2": 34.6, "spin_polarisation_of_current_percent": 98}, "ground_state": {"method": "r²SCAN", "program": "dft", "energy_above_hull_meV_per_atom": 33, "magnetic_order": "ferromagnetic"}, "notes_on_the_results": {"notes": ["The plasma frequency is 1.85 eV in the ab plane and 1.87 along c, with a root mean square of 1.86.", "The resistivity times λ is 34.1 × 10⁻¹⁶ Ω m² in the ab plane and 34.6 along c, with a harmonic mean of 34.3.", "The mean plasma frequency is 1.85 eV for the majority spin and 0.17 eV for the minority spin, which add in squares. In these sums the two spins have 0.46 and 0.01 states per eV and atom, with root-mean-square velocities of 2.32 and 1.16 × 10⁵ m/s. With one relaxation time, the current's spin polarisation is 98%, in favour of the majority spin."]}, "run_times": {"this_property": ["r²SCAN single point with band energies, 5 runs (7 atoms, 864 k-points, spin-polarised): from 20 s (bands at 58 k-points) to 66 s (bands at 320 k-points) on 16 vCPUs, summing to 3.0 min.", "BoltzTraP2, band interpolation and Boltzmann transport, 3 runs (7 atoms, 5 bands): from 3 s (58 irreducible k-points) to 4 s (396 irreducible k-points) on 4 vCPUs (AMD EPYC), summing to 11 s.", "Together these used 49 vCPU-minutes."]}}